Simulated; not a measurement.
{"formula": "KAlB14", "space_group": "Imma", "property": "band gap", "method": {"name": "HSE06, without phonons or spin–orbit coupling, but for the values that name the coupling", "program": "dft", "known_error": "In our tests on 150 semiconductors to which it gave 1 to 4 eV, HSE06 missed the measured gap by 0.3 eV on average, and was up to about 1 eV too narrow in ionic ones."}, "notes": ["HSE06's band edges were sought on its k-mesh, at points where the ground state's bands lie at or near their edges, and where its own levels pointed to a narrower gap. So a place that symmetry doesn't fix is usually taken from those bands, and is only rough.", "Coordinates of k are in the reciprocal axes of the conventional cell."], "structure": {"cell": {"a": 5.833, "b": 10.664, "c": 8.356}, "sites": [["K", "4e", 0, 0.25, 0.6508], ["Al", "4c", 0.25, 0.25, 0.25], ["B", "8h", 0, 0.0855, 0.164], ["B", "8h", 0, 0.1432, 0.3685], ["B", "8h", 0, 0.1647, 0.9681], ["B", "16j", 0.1612, 0.0562, 0.8387], ["B", "16j", 0.25, 0.0779, 0.0451]], "relaxed_in": "r²SCAN", "starting_structure": "a guess, made by putting other elements into another crystal's structure, and relaxing or resizing it with learned potentials"}, "values": {"band_gap_eV": 2.77, "gap_type": "indirect", "valence_top_at": "zone-boundary point k = (0, 1, 0)", "conduction_bottom_at": "zone-boundary point k = (0.5, 0, 0.5)", "least_direct_gap_eV": 3.09, "least_direct_gap_at": "near k = (0.28, 0, 0)", "band_gap_with_spin_orbit_eV": 2.77}, "ground_state": {"method": "r²SCAN", "program": "dft", "energy_above_hull_meV_per_atom": 0, "band_gap_eV": 2.22, "magnetic_order": "none"}, "notes_on_the_results": {"notes": ["Spin–orbit coupling doesn't change the gap in r²SCAN on this structure, and so is taken not to change HSE06's."]}, "run_times": {"this_property": ["HSE06 single point with band energies (32 atoms, 45 k-points, bands at 8 k-points): 36 s on 16 vCPUs (Intel Xeon).", "r²SCAN+SOC single point with band energies (32 atoms, 45 k-points, with a search for the band edges over many further k-points): 23 s on 16 vCPUs (Intel Xeon).", "Together these used 16 vCPU-minutes.", "Of these, the runs added for a study of the band edges with spin–orbit coupling (methods run: r²SCAN+SOC) used 6.1 vCPU-minutes.", "A calculation may also rest on runs that weren't added for it."]}}